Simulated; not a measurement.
{"property": "how strain changes a point defect's energies", "host": "rutile SnO2", "formula": "SnO2", "defect": "Nb on a site of Sn paired with Zn on a site of Sn", "symbol": "Nb_Sn–Zn_Sn", "method": "Plane-wave PAW DFT, in a supercell of 120 sites with one k-point away from Γ, Gaussian smearing of 0.01 eV and no symmetry, at 0 K and without vibrations, dispersion or spin–orbit coupling. Each charge starts from its own lowest site, structure and spin, which a search of many sites, rebonded shapes and random moves had found in r²SCAN and HSE06, without strain and with an older build. HSE06 relaxed the atoms to 0.005 eV/Å without strain, and to 0.01 at each strain of the series. DD-r²SCAN, r²SCAN and HSEsol each moved the atoms again, without strain. Each method has its own lattice and elastic constants, and its cutoff's middle is 510 eV in HSE06, 570 eV in DD-r²SCAN, 570 eV in r²SCAN and 570 eV in HSEsol. DD-r²SCAN is a dielectric-dependent global hybrid on r²SCAN, whose 24.3% of exact exchange is the inverse of r²SCAN's optical permittivity. G₀W₀ gives only the slope of the host's gap, on r²SCAN's orbitals and lattice and among 4×4×4 k-points, and warned that its gap or screening isn't converged. Each relaxed cell was searched for lower electronic states, with an open shell's net spin held. A strained one starts from the unstrained structure and magnetic order, so another form may come lower under strain. Dipoles come from the stress less the perfect supercell's, averaged over the defect's own symmetry. Charged formation energies have Kumagai and Oba's correction, with r²SCAN's static permittivity and its slope in the strain. Their dipoles take the band edge's own slope, in place of the program's estimated offset.", "known_error": "Against measurements, and as a share of their mean size, HSE06 missed the volumes of 12 dopants in Si, Ge, GaAs and diamond by 20% on average, the pressure shifts of 16 levels in Si, Ge, GaAs and InP by 19%, and the traceless dipoles of 6 defects in Si and diamond by 26%, with every clear sign right. Most of those levels' shifts are largely the band's own. No other host was checked, and so no oxide or nitride.", "definitions": "Strain and stress are positive in tension. The conventional cell's a lies along x and its b in the plane of x and y, and tensors are listed as xx, yy, zz, yz, xz and xy. The elastic dipole is minus the formation energy's slope in the strain, with the atoms' chemical potentials fixed. The relaxation volume is that energy's slope in the pressure, where 1 Å³ is 6.24 meV/GPa. It's the crystal's change of volume at a fixed number of sites. An atom's listed neighbours are only its nearest, and may leave out bonds that are over about a tenth longer. A charged defect's values depend on where its electrons go, and have the Fermi level tied to the valence band's top unless they name the conduction band. Where a strain splits either edge, dipoles and slopes take its mean, while the series takes the highest valence state and the lowest conduction one. Under biaxial strain the crystal is a film on the named plane with a free face, and under uniaxial stress a bar along the named direction with free sides, both by linear elasticity. Slopes are for the printed orientation under each equivalent plane or direction. The series takes at each sign the one that lowers the energy most, as if the defect could turn. Each charge is oriented and turned by itself, so the difference of two charges' printed slopes needn't be a level's. The values hold only for the printed form and its copies under the host's symmetry. Any form on an unlike site or along an unlike bond wasn't strained, though it can lie close in energy and have slopes of the other sign.", "notes": ["All the methods share a supercell and k-point that needn't have the host's symmetry. Where an unpaired electron has nearly equal orbitals to choose from, that can pick one or turn the dipole.", "r²SCAN has no value for the charge +1, since a carrier spread over the supercell.", "r²SCAN has no value for the charge 0, since its spin was shared out differently."], "host_crystal": {"space_group": "P4_2/mnm", "a_b_c_Å": {"HSE06": [4.755, 4.755, 3.188], "DD-r²SCAN": [4.721, 4.721, 3.172], "r²SCAN": [4.76, 4.76, 3.201], "HSEsol": [4.718, 4.718, 3.172]}, "volume_per_atom_Å3": {"HSE06": 12.01, "DD-r²SCAN": 11.78, "r²SCAN": 12.08, "HSEsol": 11.77}, "bulk_modulus_GPa": {"HSE06": 206, "DD-r²SCAN": 227, "r²SCAN": 203, "HSEsol": 220}, "elastic_constants_in_HSE06_GPa": {"C11": 259, "C12": 173, "C13": 155, "C33": 454, "C44": 101, "C66": 206}, "band_gap_eV": {"HSE06": 2.94, "DD-r²SCAN": 4.32, "r²SCAN": 1.78, "HSEsol": 3.08}, "gap_under_pressure_meV_per_GPa": {"HSE06": 55.0, "DD-r²SCAN": 53.7, "r²SCAN": 53.5, "HSEsol": 53.4, "G₀W₀": 69.0}, "dipole_to_add_per_unit_charge_for_the_conduction_band_in_HSE06_eV": [10.5, 10.5, 15.2, 0.0, 0.0, 0.0]}, "states": [{"charge": 1, "net_spin_μB": 2, "structure_in_HSE06": {"point_group_within_0.04_Å": "1", "in_words": "One Zn has 3 O at 1.93 to 2.04 Å and 2 O at 2.21 to 2.30 Å, and lies 0.37 Å from a site of Sn, which in the perfect crystal has 6 neighbours at a mean 2.06 Å. One Nb has 6 O at 1.83 to 2.10 Å, and lies on a site of Sn, which in the perfect crystal has 6 neighbours at a mean 2.06 Å. The largest moments, in μB, are 0.88 on O and 0.87 on O.", "nearest_atoms_Å": ["Zn 0.04 -0.19 1.54", "Nb -0.04 0.19 -1.54", "O -0.98 1.14 -0.28", "O 0.93 -0.76 -0.20", "O -1.54 -1.29 1.53", "O 0.95 -0.75 3.18", "O -1.45 -1.26 -1.65", "O 1.42 1.62 -1.65", "O -0.93 1.08 -3.19", "O 0.88 -0.72 -3.19", "O 1.35 1.60 1.52", "O -0.97 1.11 3.14"]}, "Bader_charges_and_volumes_in_HSE06": "Zn +1.43 e and 9.2 Å³; Nb +2.98 e and 8.9 Å³; the perfect host's O -1.32 e and 13.1 Å³; the perfect host's Sn +2.64 e and 9.8 Å³", "elastic_dipole_eV": {"HSE06": [2.2, 1.5, 0.8, -0.9, 0.8, -2.1], "DD-r²SCAN": [2.4, 1.8, 0.7, -0.9, 0.7, -2.0], "HSEsol": [1.5, 0.7, -0.3, -0.8, 0.7, -2.3]}, "relaxation_volume_Å3": {"HSE06": 1.3, "DD-r²SCAN": 1.3, "HSEsol": 0.6}, "relaxation_volume_with_the_Fermi_level_at_the_conduction_band_Å3": {"HSE06": 10.1, "DD-r²SCAN": 9.9, "HSEsol": 9.2}, "slopes_of_the_formation_energy": {"meV_per_%_of_biaxial_strain": {"(0 0 1)": {"HSE06": -32, "DD-r²SCAN": -37, "HSEsol": -24}}, "meV_per_%_of_strain_under_uniaxial_stress": {"[1 0 0]": {"HSE06": -12, "DD-r²SCAN": -12, "HSEsol": -11}, "[0 1 0]": {"HSE06": -1, "DD-r²SCAN": -2, "HSEsol": 1}}}}, {"charge": 0, "net_spin_μB": 1, "structure_in_HSE06": {"point_group_within_0.04_Å": "m", "in_words": "One Zn has 4 O at 1.99 to 2.09 Å and 1 O at 2.25 Å, and lies 0.24 Å from a site of Sn, which in the perfect crystal has 6 neighbours at a mean 2.06 Å. One Nb has 6 O at 1.84 to 2.10 Å, and lies on a site of Sn, which in the perfect crystal has 6 neighbours at a mean 2.06 Å. The largest moments, in μB, are 0.86 on O.", "nearest_atoms_Å": ["Zn 0.09 -0.09 1.54", "Nb -0.09 0.09 -1.54", "O -1.04 1.04 -0.29", "O 0.87 -0.87 -0.23", "O 0.87 -0.87 3.20", "O -1.50 -1.35 -1.67", "O 1.35 1.51 -1.66", "O 1.34 1.53 1.52", "O -1.52 -1.35 1.52", "O -0.99 0.99 -3.19", "O 0.82 -0.82 -3.20", "O -1.02 1.02 3.16"]}, "Bader_charges_and_volumes_in_HSE06": "Zn +1.43 e and 9.1 Å³; Nb +2.97 e and 8.9 Å³", "elastic_dipole_eV": {"HSE06": [1.1, 1.1, -2.4, -1.0, 1.0, -6.7], "DD-r²SCAN": [1.4, 1.4, -2.5, -1.0, 1.0, -7.1], "HSEsol": [0.6, 0.6, -3.3, -0.9, 0.9, -6.7]}, "relaxation_volume_Å3": {"HSE06": 0.4, "DD-r²SCAN": 0.5, "HSEsol": -0.1}, "slopes_of_the_formation_energy": {"meV_per_%_of_biaxial_strain": {"(0 0 1)": {"HSE06": -39, "DD-r²SCAN": -45, "HSEsol": -35}}, "meV_per_%_of_strain_under_uniaxial_stress": {"[1 0 0], [0 1 0]": {"HSE06": -8, "DD-r²SCAN": -9, "HSEsol": -7}}}}, {"charge": -1, "net_spin_μB": 0, "structure_in_HSE06": {"point_group_within_0.1_Å": "mm2", "in_words": "One Zn has 4 O at 2.04 to 2.06 Å and 2 O at 2.33 Å, and lies on a site of Sn, which in the perfect crystal has 6 neighbours at a mean 2.06 Å. One Nb has 2 O at 1.85 Å and 4 O at 2.03 to 2.10 Å, and lies on a site of Sn, which in the perfect crystal has 6 neighbours at a mean 2.06 Å.", "nearest_atoms_Å": ["Zn 0.00 0.00 1.58", "Nb 0.00 0.00 -1.58", "O -0.95 0.95 -0.31", "O 0.95 -0.95 -0.31", "O -1.43 -1.43 -1.72", "O 1.43 1.43 -1.72", "O 0.94 -0.94 3.13", "O -0.94 0.94 3.13", "O 1.45 1.45 1.45", "O -1.45 -1.45 1.45", "O 0.90 -0.91 -3.25", "O -0.90 0.91 -3.26"]}, "Bader_charges_and_volumes_in_HSE06": "Zn +1.43 e and 9.1 Å³; Nb +2.96 e and 8.9 Å³", "elastic_dipole_eV": {"HSE06": [0.4, 0.4, -2.4, 0.0, 0.0, -2.0], "DD-r²SCAN": [0.6, 0.6, -2.6, 0.0, 0.0, -2.1], "r²SCAN": [0.0, 0.0, -3.1, 0.0, 0.0, -2.1], "HSEsol": [0.0, 0.0, -3.3, 0.0, 0.0, -2.2]}, "relaxation_volume_Å3": {"HSE06": -0.1, "DD-r²SCAN": 0.0, "r²SCAN": -0.4, "HSEsol": -0.4}, "relaxation_volume_with_the_Fermi_level_at_the_conduction_band_Å3": {"HSE06": -8.9, "DD-r²SCAN": -8.6, "r²SCAN": -9.0, "HSEsol": -9.0}, "slopes_of_the_formation_energy": {"meV_per_%_of_biaxial_strain": {"(0 0 1)": {"HSE06": -25, "DD-r²SCAN": -30, "r²SCAN": -22, "HSEsol": -23}}, "meV_per_%_of_strain_under_uniaxial_stress": {"[1 0 0], [0 1 0]": {"HSE06": -5, "DD-r²SCAN": -6, "r²SCAN": -4, "HSEsol": -5}}}}], "levels": [{"transition": "(+1/0)", "above_the_valence_band_eV": {"HSE06": 0.43, "DD-r²SCAN": 1.09, "HSEsol": 0.34}, "growth_of_its_distance_from_the_valence_band_meV_per_GPa": {"HSE06": -6, "DD-r²SCAN": -5, "HSEsol": -4}, "growth_of_its_distance_from_the_conduction_band_meV_per_GPa": {"HSE06": 61, "DD-r²SCAN": 59, "HSEsol": 58}}, {"transition": "(0/-1)", "above_the_valence_band_eV": {"HSE06": 0.89, "DD-r²SCAN": 1.55, "HSEsol": 0.81}, "growth_of_its_distance_from_the_valence_band_meV_per_GPa": {"HSE06": -3, "DD-r²SCAN": -3, "HSEsol": -2}, "growth_of_its_distance_from_the_conduction_band_meV_per_GPa": {"HSE06": 58, "DD-r²SCAN": 57, "HSEsol": 56}}], "agreement_of_the_methods": "Each of the defect's volumes and slopes has 3 to 4 methods. Of the 11 that aren't close to zero, they agree on every sign, and their range is a median 22% of the largest size. They agree on the order of the charges' volumes.", "series_in_HSE06": {"hydrostatic_pressure": {"volume_change_%": [-1.5, 0.0, 1.5], "pressure_GPa": [3.22, 0.0, -2.96], "band_gap_eV": [3.117, 2.944, 2.778], "charge_+1": {"change_in_formation_energy_meV": [19, 0, -30], "the_same_at_the_conduction_band_meV": [192, 0, -196], "mean_distance_from_Zn_to_its_3_nearest_O_Å": [1.975, 1.976, 1.975], "mean_distance_from_Nb_to_its_4_nearest_O_Å": [1.945, 1.953, 1.96]}, "charge_0": {"change_in_formation_energy_meV": [4, 0, -12], "mean_distance_from_Zn_to_its_4_nearest_O_Å": [2.033, 2.045, 2.057], "mean_distance_from_Nb_to_its_4_nearest_O_Å": [1.936, 1.943, 1.951]}, "charge_-1": {"change_in_formation_energy_meV": [-5, 0, -3], "mean_distance_from_Zn_to_its_4_nearest_O_Å": [2.036, 2.049, 2.062], "mean_distance_from_Nb_to_its_4_nearest_O_Å": [1.933, 1.941, 1.948]}, "(+1/0)_above_the_valence_band_eV": [0.413, 0.428, 0.447], "(0/-1)_above_the_valence_band_eV": [0.88, 0.888, 0.897]}, "biaxial_strain_on_(0 0 1)": {"strain_%": [-2.0, -1.0, 0.0, 1.0, 2.0], "stress_GPa": [-6.99, -3.38, 0.0, 3.14, 6.02], "volume_change_per_unit_strain": 1.32, "band_gap_eV": [3.184, 3.058, 2.944, 2.844, 2.76], "rise_of_the_valence_top_beyond_its_mean_slope_meV": [-8, -2, 0, -2, -9], "charge_+1": {"change_in_formation_energy_meV": [35, 25, 0, -39, -92], "the_same_at_the_conduction_band_meV": [275, 139, 0, -139, -276], "mean_distance_from_Zn_to_its_3_nearest_O_Å": [1.974, 1.976, 1.976, 1.974, 1.969], "mean_distance_from_Nb_to_its_4_nearest_O_Å": [1.934, 1.943, 1.953, 1.963, 1.973]}, "charge_0": {"change_in_formation_energy_meV": [60, 35, 0, -43, -94], "mean_distance_from_Zn_to_its_4_nearest_O_Å": [2.02, 2.032, 2.045, 2.059, 2.072], "mean_distance_from_Nb_to_its_4_nearest_O_Å": [1.925, 1.934, 1.943, 1.953, 1.963]}, "charge_-1": {"change_in_formation_energy_meV": [36, 22, 0, -28, -63], "mean_distance_from_Zn_to_its_4_nearest_O_Å": [2.018, 2.033, 2.049, 2.066, 2.083], "mean_distance_from_Nb_to_its_4_nearest_O_Å": [1.922, 1.931, 1.941, 1.951, 1.961]}, "(+1/0)_above_the_valence_band_eV": [0.453, 0.438, 0.428, 0.424, 0.426], "(0/-1)_above_the_valence_band_eV": [0.864, 0.875, 0.888, 0.903, 0.919]}, "uniaxial_stress_along_[1 0 0]_unless_another_is_named": {"strain_%": [-1.0, 0.0, 1.0], "stress_GPa": [-1.34, 0.0, 1.36], "volume_change_per_unit_strain": 0.27, "band_gap_eV": [2.968, 2.944, 2.923], "charge_+1": {"direction": ["[0 1 0]", null, "[1 0 0]"], "change_in_formation_energy_meV": [-3, 0, -16], "the_same_at_the_conduction_band_meV": [21, 0, -38], "mean_distance_from_Zn_to_its_3_nearest_O_Å": [1.976, 1.976, 1.976], "mean_distance_from_Nb_to_its_4_nearest_O_Å": [1.951, 1.953, 1.955]}, "charge_0": {"change_in_formation_energy_meV": [6, 0, -9], "mean_distance_from_Zn_to_its_4_nearest_O_Å": [2.042, 2.045, 2.048], "mean_distance_from_Nb_to_its_4_nearest_O_Å": [1.941, 1.943, 1.945]}, "charge_-1": {"change_in_formation_energy_meV": [7, 0, -3], "mean_distance_from_Zn_to_its_4_nearest_O_Å": [2.045, 2.049, 2.053], "mean_distance_from_Nb_to_its_4_nearest_O_Å": [1.939, 1.941, 1.943]}, "(+1/0)_above_the_valence_band_eV": [0.438, 0.428, 0.436], "(0/-1)_above_the_valence_band_eV": [0.889, 0.888, 0.894]}}, "run_times": ["HSE06 relaxation and search for lower states of the perfect supercell, in the DFT code (120 atoms): 27 s on one H200.", "HSE06 relaxation and search for lower states, in the DFT code, 3 runs (120 atoms): 29 to 39 s each on one H100.", "HSE06 relaxations and searches for lower states under strain of the perfect supercell, in the DFT code, 3 runs (120 atoms): 38 to 43 s each on one H200.", "HSE06 relaxations and searches for lower states under strain of the perfect supercell, in the DFT code (120 atoms): 67 s on one H100.", "HSE06 relaxations and searches for lower states under strain, in the DFT code, 3 runs (120 atoms): 169 to 222 s each on one H100.", "DD-r²SCAN relaxation and search for lower states of the perfect supercell, in the DFT code (120 atoms): 31 s on one H200.", "DD-r²SCAN relaxation and search for lower states, in the DFT code, 3 runs (120 atoms): 43 to 52 s each on one H100.", "r²SCAN relaxation and search for lower states of the perfect supercell, in the DFT code (120 atoms): 69 s on 8 vCPUs (AMD EPYC).", "r²SCAN relaxation and search for lower states, in the DFT code, 3 runs (120 atoms): 160 to 663 s each on 8 vCPUs (AMD EPYC 9755).", "HSEsol relaxation and search for lower states of the perfect supercell, in the DFT code (120 atoms): 30 s on one H200.", "HSEsol relaxation and search for lower states, in the DFT code, 3 runs (120 atoms): 38 to 56 s each on one H100."]}